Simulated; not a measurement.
{"series": "Diffusion of O along grain boundaries of Cu (fcc)", "what_changes": "the boundary", "about": "These values are gathered from the members' own records, and the series may have further members that aren't given here. A pair of members is compared in the methods that have both. The methods disagree on it if two put it in opposite orders, each by more than any stated margin, and it's otherwise too close to tell if one is within that margin. Signs are counted likewise. A percentage is null where the mean size is within the margin. Agreement between methods doesn't show that they're right.", "quantities": [{"quantity": "activation energy in the easiest direction, in eV", "methods_and_checks": ["r²SCAN forms and saddles in the DFT code, from a learned potential's search, with the other methods as single points on those structures, scaled to their own lattices. They're at 0 K, with one defect in a small periodic cell. Each activation energy counts from the lowest state in its own cell, so a boundary that binds the mover can have a higher one than the crystal and still carry more. H, B, C, N and O were made to travel only as interstitials. This sort missed its lab check, of activation energies in metals. Differences between guests in one metal were off by 0.41 eV, or 148% of their measured size. Differences between metals' self-diffusion were off by 0.50 eV, or 54% of their measured size. Most guests' measurements are of the triple product, which includes segregation, and were compared with the route's top over the guest in the perfect crystal. The median of three of our higher-energy boundaries stood for a polycrystal. Each was taken in its easiest direction, though a real polycrystal needs the harder ones too."], "members": [{"member": "Σ3 (111)[1-10] symmetric tilt boundary", "r²SCAN": 0.65, "PBEsol": 0.63, "RPBE": 0.52}, {"member": "Σ11 (113)[1-10] symmetric tilt boundary", "r²SCAN": 0.74, "PBEsol": 0.76, "RPBE": 0.59}, {"member": "Σ7 (111) twist boundary", "note": "For O as an interstitial, at the boundary: at its highest point in either direction the two sides have sheared by 0.5 Å, which one defect couldn't do to a wide boundary, so that barrier may depend on the cell's width.", "r²SCAN": 0.9, "PBEsol": 0.9, "RPBE": 0.76}, {"member": "Σ3 (112)[1-10] symmetric tilt boundary", "note": "For O as an interstitial, at the boundary: in this narrow cell it can travel through its periodic image, by a closed row of displaced atoms or by leaving a part of itself behind, which is no lone defect's route. Such forms, and the hops whose proposed paths do so, were set aside. ", "r²SCAN": 0.31, "PBEsol": 0.29, "RPBE": 0.27}, {"member": "Σ9 (114)[1-10] symmetric tilt boundary", "r²SCAN": 0.48, "PBEsol": 0.46, "RPBE": 0.37}, {"member": "Σ9 (111)/(-1-15)[1-10] asymmetric tilt boundary", "r²SCAN": 0.21, "PBEsol": 0.2, "RPBE": 0.2}, {"member": "Σ27 (115)[1-10] symmetric tilt boundary", "r²SCAN": 0.39, "PBEsol": 0.37, "RPBE": 0.29}, {"member": "Σ11 (332)[1-10] symmetric tilt boundary", "r²SCAN": 0.28, "PBEsol": 0.29, "RPBE": 0.2}, {"member": "Σ5 (001) twist boundary", "r²SCAN": 0.24, "PBEsol": 0.25, "RPBE": 0.21}, {"member": "Σ13 (320)[001] symmetric tilt boundary", "r²SCAN": 0.54, "PBEsol": 0.55, "RPBE": 0.41}, {"member": "Σ9 (221)[1-10] symmetric tilt boundary", "r²SCAN": 0.13, "PBEsol": 0.13, "RPBE": 0.09}, {"member": "Σ19 (331)[1-10] symmetric tilt boundary", "r²SCAN": 0.16, "PBEsol": 0.15, "RPBE": 0.14}, {"member": "Σ13 (431)[-111] symmetric tilt boundary", "r²SCAN": 0.62, "PBEsol": 0.63, "RPBE": 0.54}, {"member": "Σ13 (510)[001] symmetric tilt boundary", "r²SCAN": 0.38, "PBEsol": 0.33, "RPBE": 0.31}, {"member": "Σ7 (321)[-111] symmetric tilt boundary", "r²SCAN": 0.57, "PBEsol": 0.63, "RPBE": 0.5}, {"member": "Σ5 (310)[001] symmetric tilt boundary", "r²SCAN": 0.36, "PBEsol": 0.32, "RPBE": 0.27}, {"member": "Σ17 (410)[001] symmetric tilt boundary", "r²SCAN": 0.43, "PBEsol": 0.38, "RPBE": 0.33}, {"member": "Σ5 (210)[001] symmetric tilt boundary", "r²SCAN": 0.34, "PBEsol": 0.36, "RPBE": 0.29}], "agreement": {"margin": 0.05, "all methods": {"on_each_member's_sign": {"agree": 18, "disagree": 0}, "on_each_pair's_order": {"agree": 124, "disagree": 0, "too_close_to_tell": 29}}, "PBEsol against r²SCAN": {"on_each_member's_sign": {"agree": 18, "disagree": 0}, "on_each_pair's_order": {"agree": 128, "disagree": 0, "too_close_to_tell": 25}, "mean_difference": -0.00556, "mean_absolute_difference_as_percent_of_the_mean_size": 4.9, "mean_absolute_difference_in_changes_between_members_as_percent_of_their_mean_size": 12.8}, "RPBE against r²SCAN": {"on_each_member's_sign": {"agree": 18, "disagree": 0}, "on_each_pair's_order": {"agree": 127, "disagree": 0, "too_close_to_tell": 26}, "mean_difference": -0.08, "mean_absolute_difference_as_percent_of_the_mean_size": 18.6, "mean_absolute_difference_in_changes_between_members_as_percent_of_their_mean_size": 20.8}}}, {"quantity": "segregation energy of the lowest state, in eV (negative where it's bound)", "methods_and_checks": ["r²SCAN forms and saddles in the DFT code, from a learned potential's search, with the other methods as single points on those structures, scaled to their own lattices. They're at 0 K, with one defect in a small periodic cell. Each activation energy counts from the lowest state in its own cell, so a boundary that binds the mover can have a higher one than the crystal and still carry more. H, B, C, N and O were made to travel only as interstitials. This sort missed its lab check, of activation energies in metals. Differences between guests in one metal were off by 0.41 eV, or 148% of their measured size. Differences between metals' self-diffusion were off by 0.50 eV, or 54% of their measured size. Most guests' measurements are of the triple product, which includes segregation, and were compared with the route's top over the guest in the perfect crystal. The median of three of our higher-energy boundaries stood for a polycrystal. Each was taken in its easiest direction, though a real polycrystal needs the harder ones too."], "members": [{"member": "Σ3 (111)[1-10] symmetric tilt boundary", "r²SCAN": -0.09, "PBEsol": -0.09, "RPBE": -0.08}, {"member": "Σ11 (113)[1-10] symmetric tilt boundary", "r²SCAN": -0.69, "PBEsol": -0.73, "RPBE": -0.57}, {"member": "Σ7 (111) twist boundary", "note": "For O as an interstitial, at the boundary: at its highest point in either direction the two sides have sheared by 0.5 Å, which one defect couldn't do to a wide boundary, so that barrier may depend on the cell's width.", "r²SCAN": -0.78, "PBEsol": -0.8, "RPBE": -0.66}, {"member": "Σ3 (112)[1-10] symmetric tilt boundary", "note": "For O as an interstitial, at the boundary: in this narrow cell it can travel through its periodic image, by a closed row of displaced atoms or by leaving a part of itself behind, which is no lone defect's route. Such forms, and the hops whose proposed paths do so, were set aside. ", "r²SCAN": -0.76, "PBEsol": -0.77, "RPBE": -0.66}, {"member": "Σ9 (114)[1-10] symmetric tilt boundary", "r²SCAN": -0.69, "PBEsol": -0.7, "RPBE": -0.57}, {"member": "Σ9 (111)/(-1-15)[1-10] asymmetric tilt boundary", "r²SCAN": -0.83, "PBEsol": -0.85, "RPBE": -0.72}, {"member": "Σ27 (115)[1-10] symmetric tilt boundary", "r²SCAN": -0.79, "PBEsol": -0.8, "RPBE": -0.66}, {"member": "Σ11 (332)[1-10] symmetric tilt boundary", "r²SCAN": -1.0, "PBEsol": -1.06, "RPBE": -0.84}, {"member": "Σ5 (001) twist boundary", "r²SCAN": -0.85, "PBEsol": -0.89, "RPBE": -0.72}, {"member": "Σ13 (320)[001] symmetric tilt boundary", "r²SCAN": -1.14, "PBEsol": -1.16, "RPBE": -0.95}, {"member": "Σ9 (221)[1-10] symmetric tilt boundary", "r²SCAN": -0.91, "PBEsol": -0.98, "RPBE": -0.76}, {"member": "Σ19 (331)[1-10] symmetric tilt boundary", "r²SCAN": -1.04, "PBEsol": -1.11, "RPBE": -0.89}, {"member": "Σ13 (431)[-111] symmetric tilt boundary", "r²SCAN": -1.21, "PBEsol": -1.24, "RPBE": -1.05}, {"member": "Σ13 (510)[001] symmetric tilt boundary", "r²SCAN": -1.34, "PBEsol": -1.32, "RPBE": -1.13}, {"member": "Σ7 (321)[-111] symmetric tilt boundary", "r²SCAN": -0.91, "PBEsol": -0.96, "RPBE": -0.79}, {"member": "Σ5 (310)[001] symmetric tilt boundary", "r²SCAN": -1.06, "PBEsol": -1.04, "RPBE": -0.88}, {"member": "Σ17 (410)[001] symmetric tilt boundary", "r²SCAN": -1.31, "PBEsol": -1.28, "RPBE": -1.1}, {"member": "Σ5 (210)[001] symmetric tilt boundary", "r²SCAN": -1.14, "PBEsol": -1.17, "RPBE": -0.99}], "agreement": {"margin": 0.05, "all methods": {"on_each_member's_sign": {"agree": 18, "disagree": 0}, "on_each_pair's_order": {"agree": 134, "disagree": 0, "too_close_to_tell": 19}}, "PBEsol against r²SCAN": {"on_each_member's_sign": {"agree": 18, "disagree": 0}, "on_each_pair's_order": {"agree": 137, "disagree": 0, "too_close_to_tell": 16}, "mean_difference": -0.0228, "mean_absolute_difference_as_percent_of_the_mean_size": 3.3, "mean_absolute_difference_in_changes_between_members_as_percent_of_their_mean_size": 10.9}, "RPBE against r²SCAN": {"on_each_member's_sign": {"agree": 18, "disagree": 0}, "on_each_pair's_order": {"agree": 136, "disagree": 0, "too_close_to_tell": 17}, "mean_difference": 0.14, "mean_absolute_difference_as_percent_of_the_mean_size": 15.2, "mean_absolute_difference_in_changes_between_members_as_percent_of_their_mean_size": 15.8}}}, {"quantity": "activation energy in the easiest direction less the perfect crystal's, in eV", "methods_and_checks": ["r²SCAN forms and saddles in the DFT code, from a learned potential's search, with the other methods as single points on those structures, scaled to their own lattices. They're at 0 K, with one defect in a small periodic cell. Each activation energy counts from the lowest state in its own cell, so a boundary that binds the mover can have a higher one than the crystal and still carry more. H, B, C, N and O were made to travel only as interstitials. This sort missed its lab check, of activation energies in metals. Differences between guests in one metal were off by 0.41 eV, or 148% of their measured size. Differences between metals' self-diffusion were off by 0.50 eV, or 54% of their measured size. Most guests' measurements are of the triple product, which includes segregation, and were compared with the route's top over the guest in the perfect crystal. The median of three of our higher-energy boundaries stood for a polycrystal. Each was taken in its easiest direction, though a real polycrystal needs the harder ones too."], "members": [{"member": "Σ3 (111)[1-10] symmetric tilt boundary", "r²SCAN": 0.06, "PBEsol": 0.06, "RPBE": 0.05}, {"member": "Σ11 (113)[1-10] symmetric tilt boundary", "r²SCAN": 0.14, "PBEsol": 0.19, "RPBE": 0.13}, {"member": "Σ7 (111) twist boundary", "note": "For O as an interstitial, at the boundary: at its highest point in either direction the two sides have sheared by 0.5 Å, which one defect couldn't do to a wide boundary, so that barrier may depend on the cell's width.", "r²SCAN": 0.3, "PBEsol": 0.33, "RPBE": 0.29}, {"member": "Σ3 (112)[1-10] symmetric tilt boundary", "note": "For O as an interstitial, at the boundary: in this narrow cell it can travel through its periodic image, by a closed row of displaced atoms or by leaving a part of itself behind, which is no lone defect's route. Such forms, and the hops whose proposed paths do so, were set aside. ", "r²SCAN": -0.28, "PBEsol": -0.29, "RPBE": -0.19}, {"member": "Σ9 (114)[1-10] symmetric tilt boundary", "r²SCAN": -0.12, "PBEsol": -0.12, "RPBE": -0.1}, {"member": "Σ9 (111)/(-1-15)[1-10] asymmetric tilt boundary", "r²SCAN": -0.38, "PBEsol": -0.37, "RPBE": -0.27}, {"member": "Σ27 (115)[1-10] symmetric tilt boundary", "r²SCAN": -0.21, "PBEsol": -0.2, "RPBE": -0.18}, {"member": "Σ11 (332)[1-10] symmetric tilt boundary", "r²SCAN": -0.32, "PBEsol": -0.28, "RPBE": -0.27}, {"member": "Σ5 (001) twist boundary", "r²SCAN": -0.35, "PBEsol": -0.33, "RPBE": -0.25}, {"member": "Σ13 (320)[001] symmetric tilt boundary", "r²SCAN": -0.06, "PBEsol": -0.02, "RPBE": -0.06}, {"member": "Σ9 (221)[1-10] symmetric tilt boundary", "r²SCAN": -0.46, "PBEsol": -0.45, "RPBE": -0.38}, {"member": "Σ19 (331)[1-10] symmetric tilt boundary", "r²SCAN": -0.43, "PBEsol": -0.42, "RPBE": -0.33}, {"member": "Σ13 (431)[-111] symmetric tilt boundary", "r²SCAN": 0.02, "PBEsol": 0.06, "RPBE": 0.07}, {"member": "Σ13 (510)[001] symmetric tilt boundary", "r²SCAN": -0.21, "PBEsol": -0.24, "RPBE": -0.16}, {"member": "Σ7 (321)[-111] symmetric tilt boundary", "r²SCAN": -0.02, "PBEsol": 0.06}, {"member": "Σ5 (310)[001] symmetric tilt boundary", "r²SCAN": -0.24, "PBEsol": -0.26, "RPBE": -0.2}, {"member": "Σ17 (410)[001] symmetric tilt boundary", "r²SCAN": -0.17, "PBEsol": -0.19, "RPBE": -0.14}, {"member": "Σ5 (210)[001] symmetric tilt boundary", "r²SCAN": -0.25, "PBEsol": -0.21, "RPBE": -0.17}]}, {"quantity": "activation energy of that mover's dilute flux in the easiest direction less the perfect crystal's, in eV (with the segregation energy counted)", "methods_and_checks": ["r²SCAN forms and saddles in the DFT code, from a learned potential's search, with the other methods as single points on those structures, scaled to their own lattices. They're at 0 K, with one defect in a small periodic cell. Each activation energy counts from the lowest state in its own cell, so a boundary that binds the mover can have a higher one than the crystal and still carry more. H, B, C, N and O were made to travel only as interstitials. This sort missed its lab check, of activation energies in metals. Differences between guests in one metal were off by 0.41 eV, or 148% of their measured size. Differences between metals' self-diffusion were off by 0.50 eV, or 54% of their measured size. Most guests' measurements are of the triple product, which includes segregation, and were compared with the route's top over the guest in the perfect crystal. The median of three of our higher-energy boundaries stood for a polycrystal. Each was taken in its easiest direction, though a real polycrystal needs the harder ones too."], "members": [{"member": "Σ3 (111)[1-10] symmetric tilt boundary"}, {"member": "Σ11 (113)[1-10] symmetric tilt boundary", "r²SCAN": -0.54, "PBEsol": -0.54, "RPBE": -0.44}, {"member": "Σ7 (111) twist boundary", "note": "For O as an interstitial, at the boundary: at its highest point in either direction the two sides have sheared by 0.5 Å, which one defect couldn't do to a wide boundary, so that barrier may depend on the cell's width.", "r²SCAN": -0.48, "PBEsol": -0.48, "RPBE": -0.37}, {"member": "Σ3 (112)[1-10] symmetric tilt boundary", "note": "For O as an interstitial, at the boundary: in this narrow cell it can travel through its periodic image, by a closed row of displaced atoms or by leaving a part of itself behind, which is no lone defect's route. Such forms, and the hops whose proposed paths do so, were set aside. ", "r²SCAN": -1.04, "PBEsol": -1.05, "RPBE": -0.85}, {"member": "Σ9 (114)[1-10] symmetric tilt boundary", "r²SCAN": -0.81, "PBEsol": -0.82, "RPBE": -0.66}, {"member": "Σ9 (111)/(-1-15)[1-10] asymmetric tilt boundary", "r²SCAN": -1.21, "PBEsol": -1.22, "RPBE": -0.99}, {"member": "Σ27 (115)[1-10] symmetric tilt boundary", "r²SCAN": -1.0, "PBEsol": -1.0, "RPBE": -0.84}, {"member": "Σ11 (332)[1-10] symmetric tilt boundary", "r²SCAN": -1.31, "PBEsol": -1.34, "RPBE": -1.1}, {"member": "Σ5 (001) twist boundary", "r²SCAN": -1.2, "PBEsol": -1.21, "RPBE": -0.97}, {"member": "Σ13 (320)[001] symmetric tilt boundary", "r²SCAN": -1.19, "PBEsol": -1.18, "RPBE": -1.01}, {"member": "Σ9 (221)[1-10] symmetric tilt boundary", "r²SCAN": -1.37, "PBEsol": -1.43, "RPBE": -1.13}, {"member": "Σ19 (331)[1-10] symmetric tilt boundary", "r²SCAN": -1.47, "PBEsol": -1.53, "RPBE": -1.22}, {"member": "Σ13 (431)[-111] symmetric tilt boundary", "r²SCAN": -1.19, "PBEsol": -1.19, "RPBE": -0.98}, {"member": "Σ13 (510)[001] symmetric tilt boundary", "r²SCAN": -1.56, "PBEsol": -1.56, "RPBE": -1.29}, {"member": "Σ7 (321)[-111] symmetric tilt boundary", "r²SCAN": -0.93, "PBEsol": -0.9, "RPBE": -0.75}, {"member": "Σ5 (310)[001] symmetric tilt boundary", "r²SCAN": -1.3, "PBEsol": -1.3, "RPBE": -1.08}, {"member": "Σ17 (410)[001] symmetric tilt boundary", "r²SCAN": -1.48, "PBEsol": -1.47, "RPBE": -1.24}, {"member": "Σ5 (210)[001] symmetric tilt boundary", "r²SCAN": -1.39, "PBEsol": -1.39, "RPBE": -1.16}]}]}